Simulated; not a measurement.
{"formula": "Fr2NaInAs2", "space_group": "Ibam", "property": "Bader charges", "method": {"name": "r²SCAN+rVV10, with Bader's analysis of the density", "program": "our DFT code", "known_error": "In our tests on over 100 crystals, our DFT code's and VASP's mean charges of an element differed by 0.01 e in the median, and by about 0.3 e at most, in perchlorates, where our DFT code's match a calculation with all the electrons."}, "notes": ["A Bader charge is not an oxidation state: in a salt it's usually smaller, and in an alloy it also counts how the atoms share the space.", "Our own script averages the atoms' charges, and gives any maximum of the density on a bond between two like atoms of a non-metal or metalloid to those atoms.", "The values leave out spin–orbit coupling.", "The remaining notes are on the crystal's structure and ground state.", "Nearly all the compounds of Fr from which the hull is built are copies of like elements' compounds, so a missing competing phase is likelier than usual."], "caution": "The crystal's structure or ground state is in some doubt; see the notes after the results.", "values": {"mean_charges_e": {"Fr": 0.68, "Na": 0.8, "In": 0.65, "As": -1.41}, "mean_basin_volumes_Å3": {"Fr": 44.0, "Na": 10.2, "In": 22.2, "As": 41.2}}, "structure": {"cell": {"a": 6.975, "b": 16.878, "c": 6.89}, "sites": [["Fr", "8j", 0.2298, 0.1759, 0], ["Na", "4a", 0, 0, 0.25], ["In", "4b", 0.5, 0, 0.25], ["As", "8j", 0.2156, 0.4117, 0]], "relaxed_in": "r²SCAN+rVV10", "starting_structure": "a guess, made by putting other elements into another crystal's structure, with its cell estimated from like compounds, by learned potentials and a fit to DFT's volumes"}, "ground_state": {"method": "r²SCAN+rVV10", "program": "our DFT code", "energy_above_hull_meV_per_atom": 0, "magnetic_order": "none"}, "notes_on_the_results": {"notes": ["The remaining notes are on the crystal's structure and ground state.", "At its size, the gap in r²SCAN+rVV10 is typically 20 to 40% too narrow, by our tests, and can be under half the real one."]}, "run_times": {"this_property": ["Our DFT code, r²SCAN+rVV10 single point with Bader charges (12 atoms, 120 k-points): 62 s on 4 vCPUs (Intel Xeon)."]}}